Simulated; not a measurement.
{"material": "I4₁/amd Sn(110) on R3m MoS₂(0001)", "family": "metals on semiconductors and insulators", "design": {"substrate": "MoS2 R3m", "film": "Sn", "fit": 1}, "method": "One abrupt interface between two stoichiometric slabs in vacuum, at 0 K, with the film strained to the substrate. Indices are on the axes of each space group's standard setting. Each crystal was relaxed beforehand in r²SCAN+rVV10 in VASP. The learned potential PET-MAD ranked its faces and endings, and with D3 chose the arrangement, and but for magnetic metals and some other magnets set the film's thinning and inner displacements and each slab's far face, which DFT holds as they are. r²SCAN+rVV10 in our DFT code (PAW, 480 eV, dipole correction) relaxed up to 6 Å on each side of the interface, and the same atoms of each slab alone, for up to three pairs of endings. The values are those of the pair with the highest work of separation less the cost of its two cuts, which is the potential's less what the bare slabs gain in DFT. Band edges are those of the unstrained bulk crystals in HSE06, plus any spin–orbit shift from r²SCAN in VASP, lined up by the atoms' potentials in each slab's middle, and followed to the interface along any field there.", "check_against_measurements": {"summary": "The barriers were compared with published measurements on 249 pairs, whatever face was measured and with a pair's two barriers related by its measured gap, and were 0.45 eV off for electrons and 0.53 for holes (root mean square), with the largest misses on wide gaps. Their differences between two substrates under one metal beat predicting none, though for electrons only narrowly without the gaps of over 5 eV, but those between two metals on one substrate didn't: they were 0.44 eV off against 0.38, though 70% of those measured at 0.2 eV or more had the right sign. The works were compared with those of 62 pairs, mostly from liquid drops on ceramics or glass and then raised by 28% (the median by which the solid metals' calculated surface energies exceed their liquids' measured surface tensions), and were 0.76 J/m² too high on average, most of all on nitrides, SiC and diamond, and their differences were worse than predicting none (1.04 against 0.54 J/m²). The dipole is unchecked. Where two metals' barriers were calculated to differ by 0.65 eV or more, the measured difference was typically a third of that, so a ranking of metals is the calculation's, and may not hold in real contacts. The 25 electron barriers that were calculated at 0.6 eV or less, with 1.5 eV or more for holes, were 0.5 eV too low on average. About a fifth of the library was added after this comparison: most of its magnets, ordered alloys and semimetals, every crystal of over 24 atoms, and those with Pr, Nd or a noble gas. Eleven electron barriers with those metals, seven of them Cr's, were then 0.77 eV off, or 0.43 without Cr on BN, which was 2.2 eV too low. Three more were stopped unfinished.", "properties": {"electron barrier": {"bar": "missed, with an error in a change of substrate of 0.63 eV, against a bar of 0.40 and 1.31 for predicting no change", "least_change_taken_as_resolved": "0.65 eV"}, "hole barrier": {"bar": "missed, with an error in a change of substrate of 0.80 eV, against a bar of 0.40 and 1.71 for predicting no change", "least_change_taken_as_resolved": "0.8 eV"}}, "failed": {"a barrier's change between two metals on one substrate": "an error of 0.44 eV, against a bar of 0.40 and 0.38 for predicting no change", "work of separation": "an error in a change of 1.04 J/m², against a bar of 0.45 and 0.54 for predicting no change"}}, "known_limit": "Against measurements of liquid metals on crystals with a gap, this method's works of separation did worse than predicting no change. They are those of ideal, clean faces, and can be many times the measured ones, above all on diamond, SiC and nitrides. Our DFT code often warns that a k-mesh, which is shifted off Γ, lacks the crystal's symmetry. For 107 bulk crystals with that warning, the HSE06 gaps were within 0.1 eV of VASP's. Its effect on the slabs is untested.", "warnings": ["Nothing tests how far the two crystals would react in time, or whether this interface could be grown. Other faces, endings or oxygen contents can give very different values."], "caution": "Some of these results are doubtful; see the notes after them.", "substrate": {"formula": "MoS2", "space_group": "R3m", "lattice_lengths_A": [3.178, 3.178, 18.608], "face": "(0001)", "cells_in_the_ending": 1, "outer_planes_before_relaxing": "S, Mo at 1.6 Å", "on_the_relaxed_bare_face": "each element's outermost atom lies at a depth of 0.0 Å for S and 1.6 Å for Mo", "hse06_gap_eV": 1.41, "r2scan_rvv10_gap_without_spin_orbit_coupling_eV": 1.02, "spin_orbit_coupling_included": true, "bare_ionisation_energy_eV": 5.74, "bare_electron_affinity_eV": 4.33}, "film": {"formula": "Sn", "space_group": "I4_1/amd", "lattice_lengths_A": [5.836, 5.836, 3.185], "face": "(110)", "cells_in_the_ending": 1, "outer_planes_before_relaxing": "Sn, Sn at 2.1 Å", "note": "The lattice lengths are the unstrained crystal's, and the bare levels the strained film's.", "bare_work_function_eV": 4.52}, "fit": "4 cells of Sn(110) on 6 of MoS₂(0001), with [001] along [1-210], in 52.5 Å² and 96 atoms; the film is strained by +0.0% and −0.2% in the plane and +0.2% along its normal", "values": {"electron_barrier_eV": 0.6, "hole_barrier_eV": 0.82, "work_of_separation_J_per_m2": 0.38, "shortest_distance_across_A": 3.24, "interface_dipole_eV": -0.41}, "standard_errors": {}, "definitions": {"electron_barrier_eV": "The substrate's conduction edge less the Fermi level.", "hole_barrier_eV": "The Fermi level less the substrate's valence edge.", "work_of_separation_J_per_m2": "The energy to part the interface into two relaxed slabs, with the film still strained.", "shortest_distance_across_A": "The shortest distance between an atom of the substrate and one of the film.", "interface_dipole_eV": "How far joining raises the film's levels against the substrate's, from where a common vacuum level puts them."}, "search": ["the learned potential PET-MAD, with D3's dispersion, relaxed 32 placings, and has a work of separation of 0.42 J/m² for this one", "MoS₂ ends, before relaxing and in one cell of its face, in S, Mo at 1.6 Å", "Sn ends, before relaxing and in one cell of its face, in Sn, Sn at 2.1 Å"], "other_endings": [], "bonding": "shortest distance across 3.24 Å (Sn–S, the film's atom first); contacts within 1.17 times their covalent radii and 0.7 Å of both atoms' shortest: none", "structure": {"cell_A": [[3.178, 0.0, 0.0], [0.0, 16.511, 0.0], [0.0, 0.0, 48.0]], "symbols": "S Mo S S Mo S S Mo S S Mo S S Mo S S Mo S S Mo S S Mo S S Mo S S Mo S S Mo S S Mo S S Mo S S Mo S S Mo S S Mo S S Mo S S Mo S S Mo S S Mo S S Mo S S Mo S S Mo S S Mo S Sn Sn Sn Sn Sn Sn Sn Sn Sn Sn Sn Sn Sn Sn Sn Sn Sn Sn Sn Sn Sn Sn Sn Sn", "substrate_atoms": 72, "positions_from_the_learned_potential_A": [[1.59, 0.93, 6.57], [1.59, 2.76, 8.12], [1.59, 0.93, 9.67], [3.18, 0.0, 12.71], [3.18, 1.83, 14.26], [0.0, 0.0, 15.82], [-0.0, 1.83, 18.91], [1.59, 0.92, 20.47], [0.0, 1.83, 22.02], [1.58, 0.9, 25.05], [1.58, 2.73, 26.6], [1.58, 0.9, 28.16], [3.18, 3.68, 6.57], [3.18, 5.51, 8.12], [3.18, 3.68, 9.67], [1.59, 2.75, 12.71], [1.59, 4.59, 14.26], [1.59, 2.75, 15.82], [1.59, 4.59, 18.91], [3.18, 3.67, 20.47], [1.59, 4.59, 22.02], [3.17, 3.65, 25.04], [3.17, 5.49, 26.59], [3.17, 3.66, 28.15], [1.59, 6.43, 6.57], [1.59, 8.26, 8.12], [1.59, 6.43, 9.67], [-0.0, 5.5, 12.71], [3.18, 7.34, 14.26], [0.0, 5.5, 15.82], [-0.0, 7.34, 18.91], [1.59, 6.42, 20.47], [0.0, 7.34, 22.02], [1.58, 6.41, 25.03], [1.58, 8.24, 26.6], [1.58, 6.4, 28.13], [3.18, 9.18, 6.57], [3.18, 11.02, 8.12], [3.18, 9.18, 9.67], [1.59, 8.26, 12.71], [1.59, 10.09, 14.26], [1.59, 8.26, 15.82], [1.59, 10.09, 18.91], [3.18, 9.17, 20.47], [1.59, 10.09, 22.02], [3.17, 9.15, 25.04], [3.16, 10.98, 26.6], [3.17, 9.15, 28.16], [1.59, 11.93, 6.57], [1.59, 13.77, 8.12], [1.59, 11.93, 9.67], [-0.0, 11.01, 12.71], [3.18, 12.84, 14.26], [0.0, 11.01, 15.82], [-0.0, 12.84, 18.91], [1.59, 11.92, 20.47], [0.0, 12.84, 22.02], [1.58, 11.9, 25.04], [1.58, 13.74, 26.6], [1.58, 11.91, 28.15], [3.18, 14.69, 6.57], [3.18, 0.01, 8.12], [3.18, 14.69, 9.67], [1.59, 13.76, 12.71], [1.59, 15.59, 14.26], [1.59, 13.76, 15.82], [1.59, 15.59, 18.91], [3.18, 14.68, 20.47], [1.59, 15.59, 22.02], [3.16, 14.66, 25.04], [3.17, 16.49, 26.61], [3.17, 14.66, 28.14], [0.91, 0.92, 41.43], [0.11, 15.36, 39.44], [2.49, 0.92, 37.31], [2.2, 15.21, 35.24], [0.81, 0.73, 33.18], [0.79, 15.06, 31.17], [0.91, 9.17, 41.43], [0.11, 7.11, 39.44], [2.49, 9.17, 37.31], [2.14, 6.96, 35.24], [0.9, 8.99, 33.18], [0.68, 6.81, 31.17], [2.5, 5.04, 41.43], [1.7, 2.98, 39.44], [0.9, 5.05, 37.31], [0.57, 2.86, 35.25], [2.4, 4.86, 33.1], [2.36, 2.59, 31.18], [2.5, 13.3, 41.43], [1.7, 11.24, 39.44], [0.9, 13.3, 37.31], [0.54, 11.12, 35.25], [2.5, 13.12, 33.09], [2.33, 10.85, 31.18]], "relaxed_positions_A": [[1.59, 0.93, 6.57], [1.59, 2.76, 8.12], [1.59, 0.93, 9.67], [3.18, 0.0, 12.71], [3.18, 1.83, 14.26], [0.0, 0.0, 15.82], [0.0, 1.83, 18.91], [1.59, 0.92, 20.47], [0.0, 1.83, 22.02], [1.58, 0.9, 25.06], [1.59, 2.74, 26.61], [1.58, 0.9, 28.18], [3.18, 3.68, 6.57], [3.18, 5.51, 8.12], [3.18, 3.68, 9.67], [1.59, 2.75, 12.71], [1.59, 4.59, 14.26], [1.59, 2.75, 15.82], [1.59, 4.59, 18.91], [3.18, 3.67, 20.47], [1.59, 4.59, 22.02], [3.18, 3.64, 25.05], [3.18, 5.49, 26.58], [3.18, 3.67, 28.16], [1.59, 6.43, 6.57], [1.59, 8.26, 8.12], [1.59, 6.43, 9.67], [0.0, 5.5, 12.71], [3.18, 7.34, 14.26], [0.0, 5.5, 15.82], [0.0, 7.34, 18.91], [1.59, 6.42, 20.47], [0.0, 7.34, 22.02], [1.59, 6.41, 25.03], [1.59, 8.24, 26.61], [1.59, 6.4, 28.14], [3.18, 9.18, 6.57], [3.18, 11.02, 8.12], [3.18, 9.18, 9.67], [1.59, 8.26, 12.71], [1.59, 10.09, 14.26], [1.59, 8.26, 15.82], [1.59, 10.09, 18.91], [3.18, 9.17, 20.47], [1.59, 10.09, 22.02], [3.17, 9.16, 25.06], [3.17, 10.99, 26.62], [3.17, 9.15, 28.18], [1.59, 11.93, 6.57], [1.59, 13.77, 8.12], [1.59, 11.93, 9.67], [0.0, 11.01, 12.71], [3.18, 12.84, 14.26], [0.0, 11.01, 15.82], [0.0, 12.84, 18.91], [1.59, 11.92, 20.47], [0.0, 12.84, 22.02], [1.58, 11.9, 25.06], [1.58, 13.74, 26.59], [1.58, 11.92, 28.17], [3.18, 14.69, 6.57], [3.18, 0.01, 8.12], [3.18, 14.69, 9.67], [1.59, 13.76, 12.71], [1.59, 15.59, 14.26], [1.59, 13.76, 15.82], [1.59, 15.59, 18.91], [3.18, 14.68, 20.47], [1.59, 15.59, 22.02], [3.17, 14.67, 25.04], [3.17, 16.5, 26.61], [3.16, 14.66, 28.15], [0.97, 0.92, 41.53], [0.17, 15.37, 39.53], [2.55, 0.93, 37.4], [2.2, 15.24, 35.31], [0.76, 0.72, 33.25], [0.81, 15.04, 31.26], [0.97, 9.18, 41.53], [0.17, 7.12, 39.53], [2.55, 9.18, 37.4], [2.18, 6.99, 35.31], [0.85, 8.99, 33.25], [0.7, 6.8, 31.26], [2.56, 5.05, 41.53], [1.76, 2.99, 39.53], [0.96, 5.05, 37.4], [0.59, 2.89, 35.32], [2.32, 4.84, 33.18], [2.36, 2.57, 31.24], [2.56, 13.31, 41.53], [1.76, 11.25, 39.53], [0.96, 13.31, 37.4], [0.56, 11.14, 35.32], [2.48, 13.1, 33.18], [2.34, 10.84, 31.23]], "largest_force_eV_per_A": 0.015}, "notes_on_the_results": {"warnings": ["In the joined cell, through much of the slab of Sn, some distances between neighbours have changed by about 0.4 Å beyond any strain, so it may no longer have the structure that is named."]}, "run_times": ["structure search with the learned potential PET-MAD and D3 (96 atoms): 169 s on 16 vCPUs (AMD EPYC).", "r²SCAN+rVV10 potentials and edges of a bulk crystal in our DFT code (3 atoms): 9 s on 16 vCPUs (AMD EPYC).", "HSE06 band edges of a bulk crystal in our DFT code (3 atoms): 17 s on 16 vCPUs (AMD EPYC).", "r²SCAN+rVV10 relaxation of a slab in our DFT code, 3 runs (24 to 96 atoms): 33 to 234 s each on 16 vCPUs (AMD EPYC).", "r²SCAN+rVV10 single point of a slab in our DFT code, 3 runs (24 to 96 atoms): 18 to 137 s each on 16 vCPUs (AMD EPYC)."]}